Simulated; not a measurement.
{"formula": "Sr2Ru7O18", "space_group": "P-1", "property": "effective masses", "method": {"name": "r²SCAN without spin–orbit coupling or phonons, as the bare bands' conductivity masses, averaged over each edge's carriers at 300 K", "program": "The DFT code and BoltzTraP2 26.3.1", "known_error": "Our tests don't cover masses that fail their checks, or that are from a gap under 0.1 eV."}, "notes": ["Carrier masses, by BoltzTraP2 on the DFT code's bands in r²SCAN without spin–orbit coupling, whose gap is 0.07 eV. They are averaged over the carriers in all of a band edge's valleys at 300 K, with one relaxation time. The figures in these notes are only a guide, and aren't given as values.", "The remaining notes are on the crystal's structure and ground state.", "r²SCAN can choose the wrong magnetic order, or give one to a crystal that really has none."], "caution": "Some of these results are doubtful; see the notes after them.", "structure": {"cell": {"a": 6.665, "b": 7.048, "c": 7.538, "alpha": 92.39, "beta": 95.24, "gamma": 115.94}, "sites": [["Sr", "2i", 0.3148, 0.6826, 0.1046], ["Ru", "1a", 0, 0, 0], ["Ru", "2i", 0.1702, 0.3813, 0.6955], ["Ru", "2i", 0.2056, 0.8781, 0.6891], ["Ru", "2i", 0.387, 0.2803, 0.3831], ["O", "2i", 0.0637, 0.2723, 0.916], ["O", "2i", 0.0911, 0.7616, 0.4537], ["O", "2i", 0.0917, 0.1295, 0.2508], ["O", "2i", 0.1043, 0.6058, 0.7832], ["O", "2i", 0.2831, 0.1682, 0.6099], ["O", "2i", 0.287, 0.0111, 0.9305], ["O", "2i", 0.32, 0.5159, 0.4769], ["O", "2i", 0.4835, 0.5509, 0.8109], ["O", "2i", 0.4969, 0.0838, 0.3238]], "relaxed_in": "r²SCAN", "starting_structure": "a guess, made by putting other elements into another crystal's structure, and relaxing or resizing it with learned potentials"}, "values": {"electron_mass_mₑ": null, "hole_mass_mₑ": null}, "ground_state": {"method": "r²SCAN", "program": "dft", "energy_above_hull_meV_per_atom": 15, "magnetic_order": "antiferromagnetic", "kind_of_order_is_decided_in_this_method": false}, "notes_on_the_results": {"notes": ["Electrons: 1.96 mₑ at 21° from [110], 3.83 at 7° from [1−10] and 7.93 at 18° from the normal to the ab plane, with a harmonic mean of 3.35. Their density-of-states mass, with all bands and valleys, is 5.19 mₑ. At the edge's own wavevector, the next band of its spin lies 0.15 eV higher. Among the states within 0.1 eV of the edge, that vertical distance falls to zero.", "Holes: 1.95 mₑ at 4° from [011], 10.9 at 13° from [1−11] and 16.9 at 17° from [110], with a harmonic mean of 4.53. Their density-of-states mass, with all bands and valleys, is 5.89 mₑ. At the edge's own wavevector, the next band of its spin lies 0.21 eV lower. Among the states within 0.1 eV of the edge, that vertical distance falls to about 0.01 eV.", "The magnetic cell is twice as large as the crystal's primitive cell. That folds the bands, so the next band can be the same one, brought from another wavevector.", "With a gap under 0.1 eV the masses are unsure, since a slight error in the levels could close it, or change a light mass greatly.", "The remaining notes are on the crystal's structure and ground state.", "The magnetic order is undecided, since the lowest states are too close to rank with confidence.", "Against the structure on which the magnetic orders were first compared, the lowest one's relaxation strains the crystal by up to 1.9% and shifts atoms by up to 0.10 Å.", "Without a U, the gap in r²SCAN of a compound with moments on an open d shell can be several times too narrow.", "The ground state leaves out spin–orbit coupling, which is strong on Ru, and can change or remove the moments, and with them the order and any gap."]}, "run_times": {"this_property": ["r²SCAN single point with band energies, 9 runs (54 atoms, 192 k-points, spin-polarised): from 2.8 min (bands at 2 k-points) to 5.5 min (bands at 146 k-points) on 16 vCPUs (AMD EPYC), summing to 43 min.", "BoltzTraP2, band interpolation and Boltzmann transport (54 atoms, 22 bands, 569 irreducible k-points): 13 s on 4 vCPUs (AMD EPYC).", "Together these used 11 vCPU-hours."]}}